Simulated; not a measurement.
{"property": "local vibrational modes of a defect", "host": "wurtzite GaN", "formula": "GaN", "defect": "Al on a site of Ga paired with a vacancy of Ga", "symbol": "Al_Ga–v_Ga", "charge": "-3", "space_group_of_the_host": "P6_3mc", "series": ["Local modes of Al on a site of Ga paired with another defect, in wurtzite GaN", "Local modes of Al_Ga–v_Ga in wurtzite GaN, by charge", "Local modes of Al_Ga–v_Ga(-3) across hosts"], "method": "Every value is calculated by DFT, and not measured, in the plane-wave PAW program VASP 6.6.1, and is in the meta-GGA r²SCAN unless it's under another method's name. The cell has 72 sites, on the lattice of r²SCAN in our DFT code, with one mean-value k-point, a cutoff of 500 eV and the PAW files Al, Ga_d_GW and N_GW_new. Its charge has a uniform background, and its forces no correction for that. Each run began with a rough one in PBEsol, from neutral atoms, whose mismatch in charge can set off a BRMIX warning there. The form and spin that it starts from were the lowest at this charge in HSE06, in a search of many sites, shapes and spins in our DFT code, on an earlier build, in which this charge is stable for some Fermi levels. That leaves out states whose carrier spreads into the host's bands. Such a search misses a lower form in about 4% of cases. r²SCAN relaxed that start, and moved the light atom (Al#1) by ±0.02 Å along three axes. The other force constants began as the perfect supercell's in r²SCAN, with guessed springs for new bonds. Those that a local mode needs were then calculated, by further moves along it, until at least 95% of it lay along calculated moves. That analysis is by our own code. To compare methods, the screened hybrid HSE06 and the GGAs PBEsol and RPBE were each set to relax the defect in that cell, and to move it there along the highest of those modes, up to three (only the highest of a degenerate set), allowing for a small change in their shape. All keep that one lattice. Each method's own would change its values. There is no dispersion term, spin–orbit coupling, temperature or zero-point expansion of the lattice.", "lab_check": "For modes of heavier atoms, r²SCAN passed a check against 45 measured lines in semiconductors, with none in an oxide. It found no mode for one. Its harmonic values of the rest were 2.0% off on average and 9% at worst, and its changes between defects in one host were 8% off, with the right sign in 269 of the 270 that were over 3%. HSE06 was about 2% off, and PBEsol and RPBE 3 to 4% too low. Over both H and heavier atoms, 45 isotope shifts were 4.6% off. Most of the measured lines were read in abstracts, reviews and tables, and no mode in a gap of the host's bands was among them.", "known_error": "In 95 defects in oxides, nitrides and other crystals with wide gaps, a cell of about twice this size changed local modes by 0.5% on average and 2.6% at most, but for one that relaxed otherwise. A 2×2×2 k-mesh changed those of about 120 defects by 0.2% on average and 3% at most. Harder PAW files at 950 eV changed 115 defects' modes by 0.5% on average and 7% at most. Moving every atom changed three defects' by at most 0.2%. A mode near a band's edge can count as local in one cell and not in another, and one can be missed if it's weakly localised, above all in a gap, or if it lies mostly on a displaced neighbour. Under 1,000 cm⁻¹ HSE06's values, which come from its forces, are now and then rough. ", "definitions": "A local mode here lies outside the perfect crystal's phonon bands (over 1% above their top, or in a gap and 2.5% clear of them), and has at least 30% of its kinetic energy on the light atoms and their neighbours. The defect's other atoms may have modes of their own, which are given apart, and only where they were calculated and lie over 2% above the bands. The point group is that of the atoms within about 3 Å of the defect, to 0.05 Å. Modes that it makes degenerate are given as one, at their mean, since the cell's shape and its k-points can split them, and can lower the point group too. Wavenumbers are harmonic unless they're called anharmonic, and are for each element's commonest isotope. Whether a mode shows in infrared absorption or Raman scattering isn't calculated. A light atom's force constants and own wavenumbers are with every other atom held, along its three principal axes, and aren't lines of a spectrum. Its quartiles are those of the wavenumbers among which its kinetic energy along that axis is shared once all atoms move. Inside the host's bands these are rough, since they rest mostly on the perfect crystal's force constants, and are no sharp lines. A small v is a vacancy.", "structure_in_r²SCAN": {"shape": "One Al lies on a 4-fold site of Ga, with 4 N at 1.80 to 1.92 Å. A 4-fold site of Ga is empty, 3.16 Å from the Al.", "point_group": "C1", "atoms_Å": {"Al#1": "0.000 0.000 0.000", "N#2": "-0.162 1.658 -0.669", "N#3": "1.544 -0.930 -0.603", "N#4": "0.000 -0.043 1.911", "N#5": "-1.546 -0.967 -0.596", "Ga#6": "1.592 -0.933 2.591", "Ga#7": "0.022 1.814 -2.512", "N#8": "3.345 1.718 -0.687", "N#9": "1.599 2.724 2.127", "Ga#10": "-1.534 2.700 0.000"}, "largest_force_left_eV/Å": 0.01}, "electrons_in_r²SCAN": {"net_spin_μB": 0, "least_gap_within_one_spin_at_the_k_point_eV": 2.73, "energies_of_other_net_spins_above_it_unrelaxed_eV": {"2 μB": 2.81}}, "top_of_the_host's_phonon_bands_in_r²SCAN": "742 cm⁻¹, from the force constants of a perfect cell of 156 sites. Those lack the long-range field of the longest longitudinal optical waves, which may lie higher, or in a gap. Without that field a gap among the optical bands can also close, and a mode in it then isn't listed.", "local_modes": [{"r²SCAN_wavenumber_cm⁻¹": 860, "degeneracy": 1, "lies": "16% above the host's phonon bands", "motion": "It mainly stretches N#2–Al#1.", "shares_of_its_kinetic_energy": {"N#2": 0.74, "Al#1": 0.19}, "moves_for_a_longest_of_1": {"Al#1": "0.05 -0.33 0.14", "N#2": "-0.30 0.88 -0.36", "N#8": "0.03 0.07 -0.02", "N#9": "0.01 0.05 0.00"}, "changes_of_bonds_with_those_moves": {"Al#1–N#2": 1.34, "Al#1–N#3": -0.16, "Al#1–N#4": -0.14}, "isotopes_in_r²SCAN": [{"change": "¹⁵N in place of ¹⁴N at N#2", "wavenumber_cm⁻¹": 839, "shift_cm⁻¹": -21.0}], "by_method_cm⁻¹": {"r²SCAN": 860, "HSE06": 862, "PBEsol": 836, "RPBE": 843}, "methods'_range_as_%_of_their_mean": 3.1}, {"r²SCAN_wavenumber_cm⁻¹": 768, "degeneracy": 1, "lies": "3% above the host's phonon bands, but so near them that the longest longitudinal optical waves, which the cell lacks, may reach it", "motion": "It's mostly a motion of other atoms, with under a tenth of its kinetic energy on Al#1.", "shares_of_its_kinetic_energy": {"N#2": 0.5, "N#8": 0.19, "N#9": 0.1, "Ga#10": 0.02}, "moves_for_a_longest_of_1": {"Al#1": "-0.02 -0.04 0.05", "N#2": "0.50 -0.21 -0.84", "N#3": "-0.08 0.07 -0.04", "N#4": "0.09 -0.04 0.06", "N#5": "0.07 -0.01 -0.10", "Ga#7": "0.00 -0.01 0.09", "N#8": "0.29 0.10 0.55", "N#9": "-0.42 -0.14 0.00", "Ga#10": "-0.07 0.05 0.04"}, "changes_of_bonds_with_those_moves": {"Al#1–N#2": 0.12}, "isotopes_in_r²SCAN": [{"change": "¹⁵N in place of ¹⁴N at N#2", "wavenumber_cm⁻¹": 752, "shift_cm⁻¹": -15.3}], "by_method_cm⁻¹": {"r²SCAN": 768, "HSE06": 772, "PBEsol": 747, "RPBE": 743}, "methods'_range_as_%_of_their_mean": 3.8}, {"r²SCAN_wavenumber_cm⁻¹": 464, "degeneracy": 1, "lies": "in the gap between the host's phonon bands, from 342 to 538 cm⁻¹", "shares_of_its_kinetic_energy": {"N#2": 0.33, "Al#1": 0.3, "Ga#7": 0.1, "Ga#10": 0.1, "N#3": 0.03, "N#4": 0.03}, "moves_for_a_longest_of_1": {"Al#1": "0.01 -0.66 0.20", "N#2": "0.83 0.06 0.55", "N#3": "0.13 -0.27 -0.02", "N#4": "0.00 -0.22 0.20", "N#5": "-0.10 -0.10 -0.04", "Ga#6": "-0.04 0.03 -0.04", "Ga#7": "-0.01 0.03 -0.25", "N#8": "-0.12 0.05 0.08", "N#9": "-0.01 0.02 -0.19", "Ga#10": "-0.19 0.14 0.05"}, "changes_of_bonds_with_those_moves": {"Al#1–N#2": 0.47, "Al#1–N#5": -0.13}, "direction_of_Al#1's_move": "73° from the c axis", "isotopes_in_r²SCAN": [{"change": "¹⁵N in place of ¹⁴N at N#2", "wavenumber_cm⁻¹": 459, "shift_cm⁻¹": -5.0}], "by_method_cm⁻¹": {"r²SCAN": 464, "HSE06": 462, "PBEsol": 449, "RPBE": 458}, "methods'_range_as_%_of_their_mean": 3.4}, {"r²SCAN_wavenumber_cm⁻¹": 393, "degeneracy": 1, "lies": "in the gap between the host's phonon bands, from 342 to 538 cm⁻¹", "shares_of_its_kinetic_energy": {"Al#1": 0.45, "N#3": 0.08, "N#8": 0.04, "N#9": 0.04, "N#4": 0.02, "N#5": 0.02}, "moves_for_a_longest_of_1": {"Al#1": "-0.90 0.17 0.40", "N#2": "0.19 0.18 0.11", "N#3": "-0.54 0.13 0.19", "N#4": "-0.13 0.09 0.25", "N#5": "-0.30 -0.01 0.00", "Ga#7": "-0.01 0.03 -0.06", "N#8": "-0.31 0.23 0.11", "N#9": "-0.03 -0.01 0.39", "Ga#10": "0.05 -0.08 -0.01"}, "changes_of_bonds_with_those_moves": {"Al#1–N#3": 0.38, "Al#1–N#4": -0.15, "Al#1–N#5": -0.26}, "direction_of_Al#1's_move": "66° from the c axis"}, {"r²SCAN_wavenumber_cm⁻¹": 389, "degeneracy": 1, "lies": "in the gap between the host's phonon bands, from 342 to 538 cm⁻¹", "shares_of_its_kinetic_energy": {"Al#1": 0.5, "N#4": 0.07, "Ga#6": 0.06, "N#5": 0.04, "N#2": 0.04}, "moves_for_a_longest_of_1": {"Al#1": "-0.45 -0.16 -0.88", "N#2": "0.28 0.28 0.05", "N#3": "-0.08 -0.04 -0.16", "N#4": "-0.06 -0.10 -0.49", "N#5": "-0.29 -0.09 -0.26", "Ga#6": "0.15 -0.08 0.14", "Ga#7": "-0.01 -0.08 0.07", "N#9": "0.03 0.01 -0.15"}, "changes_of_bonds_with_those_moves": {"Al#1–N#4": 0.39, "Al#1–N#5": -0.36}, "direction_of_Al#1's_move": "28° from the c axis"}], "modes_above_the_bands_on_the_defect's_other_atoms": [{"r²SCAN_wavenumber_cm⁻¹": 803, "atom_with_the_largest_share": "N (43%), 3.8 Å from the nearest light atom, with Ga at 1.85 Å, Ga at 1.85 Å and Ga at 1.86 Å"}, {"r²SCAN_wavenumber_cm⁻¹": 792, "atom_with_the_largest_share": "N (37%), 5.0 Å from the nearest light atom, with Ga at 1.85 Å, Ga at 1.85 Å and Ga at 1.86 Å"}, {"r²SCAN_wavenumber_cm⁻¹": 788, "atom_with_the_largest_share": "N (40%), 3.8 Å from the nearest light atom, with Ga at 1.85 Å, Ga at 1.85 Å and Ga at 1.85 Å"}], "light_atoms_in_r²SCAN": [{"atom": "Al#1", "neighbours_Å": {"N#2": 1.795, "N#3": 1.901, "N#4": 1.911, "N#5": 1.919}, "principal_axes": [{"axis": "0.24 -0.89 0.38", "force_constant_eV/Å²": 28.7, "own_wavenumber_cm⁻¹": 538, "quartiles_cm⁻¹": [290, 460, 670]}, {"axis": "-0.62 0.16 0.77", "force_constant_eV/Å²": 20.1, "own_wavenumber_cm⁻¹": 450, "quartiles_cm⁻¹": [390, 390, 560]}, {"axis": "0.75 0.42 0.51", "force_constant_eV/Å²": 17.8, "own_wavenumber_cm⁻¹": 424, "quartiles_cm⁻¹": [280, 390, 390]}]}], "bonds_by_method_Å": {"Al#1–N#2": {"r²SCAN": 1.795, "HSE06": 1.795, "PBEsol": 1.803, "RPBE": 1.8}}, "host_crystal": {"primitive_cell_Å": ["3.1839 0.0000 0.0000", "-1.5920 2.7574 0.0000", "0.0000 0.0000 5.1846"], "supercell_matrices": {"72 sites": [[-2, 1, 1], [2, -1, 1], [3, 3, 1]]}}, "run_times": ["r²SCAN relaxation, force constants and local modes, in VASP, in the small cell (71 atoms): 4,978 s on 16 vCPUs (Intel Xeon).", "HSE06 relaxation and displacements, in VASP, in the small cell (71 atoms): 3,964 s on 32 vCPUs (AMD EPYC).", "PBEsol relaxation and displacements, in VASP, in the small cell (71 atoms): 603 s on 16 vCPUs (Intel Xeon).", "RPBE relaxation and displacements, in VASP, in the small cell (71 atoms): 628 s on 16 vCPUs (AMD EPYC).", "r²SCAN single point at another spin, in VASP, in the small cell (71 atoms): 333 s on 16 vCPUs (AMD EPYC)."]}